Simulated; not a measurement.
{"step": "Ru(dmpd)* + O* → Ru(CH3C(CH)CHC(CH2)CH3)* + OH*", "abbreviations": {"dmpd": "2,4-dimethylpentadienyl, C7H11"}, "face": "Ru(10-15)", "method": "r²SCAN+rVV10 single points in two plane-wave PAW programs, our DFT code and VASP 6.6.1 (at 600 eV, mostly on its GW or hard potentials, with real-space projectors and from a rough start in RPBE), on a saddle and the minima on its two sides, as rev-vdW-DF2 made them from a learned potential's path. They share the slab of 80 atoms, the k-mesh and the smearing. Both values are without spin, so that they can be compared. rev-vdW-DF2 found no moment at the saddle, though r²SCAN may have a lower, magnetic state. The minima needn't be the lowest states of the reactants and products, and a star marks what is adsorbed. This tests the programs, and says nothing of the functional's own error.", "bonded": {"before": "Ru to 5 Ru; C to 1 Ru; C to 2 Ru; O to 2 Ru", "top": "Ru to 5 Ru; C to 1 Ru (×2); C to 2 Ru; O to 2 Ru", "after": "Ru to 5 Ru; C to 1 Ru (×2); C to 2 Ru; O to 2 Ru"}, "top_above_the_minimum_before_it_eV": {"our DFT code": 1.422, "VASP": 1.416, "difference": "0.006 eV, 0.4% of their mean size"}, "top_above_the_minimum_after_it_eV": {"our DFT code": 0.346, "VASP": 0.343, "difference": "0.003 eV, 0.9% of their mean size"}, "run_times": ["r²SCAN+rVV10 single point on a slab in our DFT code, with a search for lower electronic states, 3 runs (100 atoms): 221 to 523 s each on 16 vCPUs (AMD EPYC, Intel Xeon)."]}